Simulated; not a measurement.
{"series": "Interstitial H at the 1/2⟨111⟩ screw dislocation in bcc elements", "what_changes": "the host", "about": "These values are gathered from the members' own records, and the series may have further members that aren't given here. A pair of members is compared in the methods that have both. The methods disagree on it if two put it in opposite orders, each by more than any stated margin, and it's otherwise too close to tell if one is within that margin. Signs are counted likewise. A percentage is null where the mean size is within the margin. Agreement between methods doesn't show that they're right.", "quantities": [{"quantity": "the binding energy at the best place found, in eV (positive for attraction)", "methods_and_checks": ["Plane-wave PAW DFT, on periodic arrays of dislocations 1 to 4 nm apart. PBEsol relaxed the structures, or RPBE those of Fe, Co and Ni, and the other methods are single points. This kind of calculation narrowly missed its check against measurements. r²SCAN gave 9 of 13 bindings within a factor of 1.5 (median error 18%), while H in Al, N in Fe, O in Ta and Ag in Al were 36 to 70% too weak. Differences between like cases had 13 of 16 signs right, but a median error of 53%, where 50% was allowed. That covers only the hosts Al, Fe, Ni, Cu, Ag, Ta and W."], "members": [{"member": "Fe", "note": "Its record lists doubts.", "RPBE": 0.18, "r²SCAN": 0.1}, {"member": "Nb", "PBEsol": 0.04, "r²SCAN": 0.02, "RPBE": 0.02}, {"member": "Mo", "PBEsol": 0.5, "r²SCAN": 0.44, "RPBE": 0.43}, {"member": "Ta", "note": "Its record lists doubts.", "PBEsol": 0.0, "r²SCAN": -0.02, "RPBE": -0.02}, {"member": "W", "PBEsol": 0.52, "r²SCAN": 0.46, "RPBE": 0.46}], "agreement": {"margin": 0.03, "r²SCAN against RPBE": {"on_each_member's_sign": {"agree": 3, "disagree": 0, "too_close_to_tell": 2}, "on_each_pair's_order": {"agree": 9, "disagree": 0, "too_close_to_tell": 1}, "mean_difference": -0.014, "mean_absolute_difference_as_percent_of_the_mean_size": 8.1, "mean_absolute_difference_in_changes_between_members_as_percent_of_their_mean_size": 13.1}, "PBEsol against RPBE": {"on_each_member's_sign": {"agree": 2, "disagree": 0, "too_close_to_tell": 2}, "on_each_pair's_order": {"agree": 5, "disagree": 0, "too_close_to_tell": 1}, "mean_difference": 0.0425, "mean_absolute_difference_as_percent_of_the_mean_size": 18.3, "mean_absolute_difference_in_changes_between_members_as_percent_of_their_mean_size": 10.3}}}]}